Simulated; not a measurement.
{"material": "amorphous Si₄₇Ta₄₃Al₁₀ oxynitride with 35% N", "family": "silicate, aluminate and oxynitride glasses", "design": {"Al": 10, "Mg": 0, "Sr": 0, "La": 0, "Y": 0, "Sc": 0, "Ta": 43, "Ti": 0, "nitrogen": 35}, "nominal_atomic_percent": {"Si": 16.53, "Ta": 15.13, "Al": 3.52, "O": 42.13, "N": 22.69}, "method": "One small cell of this glass, which a learned potential quenched from the melt. r²SCAN in the DFT code relaxed the atoms without spin, in a cell whose volume the potential had set, and HSE06 was run on the result. A gap lies between a cell's highest filled and lowest empty levels at Γ, so tail and defect states count. The formation energy is from the elements' crystals and O₂ and N₂ molecules, with no correction. The quench is many orders of magnitude faster than any real melt's, and the glass has no hydrogen or pores, so a deposited film may be denser or lighter. This composition may crystallise, unmix or lose nitrogen when it is really melted.", "check_against_measurements": "None of these values has been checked against measurements.", "atoms_in_the_cell": {"Al": 3, "N": 19, "O": 34, "Si": 14, "Ta": 12}, "shows_crystalline_order": false, "formation_energy_ev_per_atom": -2.156, "r2scan_gap_ev": 2.739, "hse06_gap_ev": 3.572, "relaxation": {"converged": true, "steps": 20, "energy_change_ev": -0.425, "largest_force_left_ev_per_angstrom": 0.027}, "structure_from_the_learned_potential": {"cubic_cell_side_angstrom": 10.474, "positions_angstrom": {"Al": [[0.332, 7.958, 8.401], [3.704, 9.379, 10.01], [5.396, 1.468, 3.323]], "N": [[6.435, 3.354, 7.287], [5.415, 7.237, 4.869], [2.319, 9.029, 0.685], [1.435, 2.973, 5.871], [7.833, 6.453, 1.852], [9.206, 3.685, 6.29], [2.726, 2.758, 0.794], [0.82, 3.776, 9.624], [0.373, 7.629, 1.958], [10.071, 1.444, 7.802], [0.873, 2.641, 3.08], [3.725, 4.086, 9.035], [0.471, 1.209, 0.412], [9.573, 9.796, 2.505], [0.818, 9.337, 7.274], [10.073, 0.878, 5.392], [2.793, 5.728, 0.847], [4.278, 2.488, 6.715], [8.228, 1.559, 0.176]], "O": [[3.249, 8.029, 3.32], [10.294, 6.743, 7.205], [7.856, 5.622, 6.963], [10.34, 4.934, 1.694], [1.397, 6.806, 9.265], [9.337, 5.852, 10.172], [5.88, 5.737, 10.398], [7.186, 8.743, 3.186], [5.013, 10.176, 0.397], [8.674, 1.954, 2.973], [6.357, 1.718, 1.813], [3.272, 8.45, 6.476], [4.213, 7.804, 9.466], [10.168, 8.898, 9.818], [6.212, 2.286, 4.603], [8.652, 9.636, 6.998], [3.229, 10.068, 8.517], [5.333, 4.9, 2.232], [0.304, 5.019, 4.65], [2.284, 2.056, 8.331], [4.982, 10.301, 3.682], [6.294, 8.583, 7.233], [2.552, 0.52, 6.157], [1.503, 0.373, 2.483], [9.062, 7.111, 4.567], [2.606, 4.607, 3.674], [8.583, 3.65, 8.904], [7.075, 10.255, 8.99], [5.301, 7.481, 1.747], [5.36, 2.137, 9.371], [4.709, 5.977, 7.68], [6.442, 0.655, 6.591], [4.036, 2.484, 3.002], [7.923, 3.928, 1.347]], "Si": [[2.415, 3.092, 9.58], [2.652, 2.046, 6.708], [5.896, 2.147, 6.147], [4.932, 3.187, 8.16], [7.892, 2.347, 1.639], [10.296, 2.402, 6.319], [7.965, 4.046, 7.437], [1.535, 1.848, 1.653], [1.306, 3.785, 4.3], [8.828, 5.268, 1.154], [2.465, 9.709, 7.159], [10.069, 10.426, 6.885], [7.129, 9.934, 7.414], [6.175, 6.134, 1.504]], "Ta": [[10.203, 0.944, 3.467], [2.278, 7.504, 1.837], [6.329, 0.89, 10.313], [4.198, 5.958, 9.606], [9.5, 5.762, 5.903], [0.423, 9.636, 0.897], [0.757, 5.491, 10.472], [8.863, 7.913, 2.884], [9.819, 2.262, 9.534], [4.899, 7.51, 6.615], [3.617, 4.068, 2.177], [5.256, 8.466, 3.426]]}}, "structure_relaxed_by_dft": {"cubic_cell_side_angstrom": 10.474, "positions_angstrom": {"Al": [[0.503, 7.813, 8.324], [3.764, 9.341, 9.998], [5.482, 1.483, 3.37]], "N": [[6.462, 3.419, 7.319], [5.402, 7.367, 5.078], [2.449, 8.878, 0.735], [1.442, 2.963, 5.837], [7.704, 6.534, 1.706], [9.19, 3.661, 6.214], [2.79, 2.628, 0.818], [0.831, 3.733, 9.779], [0.462, 7.604, 1.973], [10.052, 1.419, 7.742], [0.897, 2.539, 3.046], [3.754, 4.095, 9.134], [0.507, 1.116, 0.376], [9.56, 9.731, 2.412], [0.802, 9.292, 7.241], [10.121, 0.841, 5.325], [2.715, 5.677, 0.912], [4.292, 2.549, 6.74], [8.29, 1.619, 0.179]], "O": [[3.148, 8.114, 3.551], [0.029, 6.62, 7.084], [7.986, 5.643, 7.003], [10.21, 4.994, 1.72], [1.649, 6.642, 9.18], [9.378, 5.902, 10.116], [5.525, 5.915, 10.393], [7.106, 8.669, 3.247], [5.124, 10.132, 0.32], [8.698, 2.008, 2.961], [6.379, 1.747, 1.8], [3.283, 8.528, 6.587], [4.269, 7.881, 9.153], [10.355, 8.722, 9.773], [6.255, 2.385, 4.625], [8.63, 9.624, 6.875], [3.035, 10.131, 8.662], [5.312, 4.878, 2.206], [0.284, 4.958, 4.57], [2.256, 2.13, 8.33], [5.062, 10.339, 3.792], [6.282, 8.669, 7.417], [2.57, 0.563, 6.225], [1.494, 0.263, 2.471], [9.032, 7.093, 4.497], [2.583, 4.556, 3.599], [8.696, 3.635, 8.863], [7.238, 10.463, 8.921], [5.114, 7.475, 1.926], [5.392, 2.162, 9.357], [4.492, 5.91, 7.642], [6.442, 0.724, 6.56], [4.074, 2.45, 3.083], [7.861, 3.984, 1.269]], "Si": [[2.453, 3.078, 9.637], [2.665, 2.1, 6.724], [5.907, 2.234, 6.164], [4.944, 3.28, 8.166], [7.905, 2.403, 1.621], [10.294, 2.387, 6.266], [8.029, 4.051, 7.428], [1.558, 1.731, 1.638], [1.295, 3.727, 4.244], [8.743, 5.338, 1.074], [2.429, 9.77, 7.221], [10.067, 10.381, 6.824], [7.145, 10.009, 7.372], [6.0, 6.2, 1.453]], "Ta": [[10.174, 0.877, 3.398], [2.334, 7.458, 1.98], [6.382, 0.927, 10.274], [3.804, 6.077, 9.535], [9.529, 5.754, 5.818], [0.524, 9.511, 0.863], [0.749, 5.465, 0.099], [8.718, 7.948, 2.85], [9.847, 2.201, 9.515], [4.866, 7.577, 6.849], [3.647, 3.965, 2.164], [5.075, 8.476, 3.613]]}}, "run_times": ["a learned potential's quench at 7 K/ps in LAMMPS, 4 melts to a run, 4 runs (398 to 401 atoms): 3,771 to 4,404 s each on 4 vCPUs (AMD EPYC).", "a learned potential's quench of 6 small cells in LAMMPS (82 atoms): 387 s on 4 vCPUs (AMD EPYC).", "r²SCAN relaxation, 6 runs (77 to 82 atoms): 45 to 210 s each on 16 vCPUs (AMD EPYC, Intel Xeon).", "r²SCAN single point, 6 runs (77 to 82 atoms): 7 to 14 s each on 16 vCPUs (AMD EPYC, Intel Xeon).", "HSE06 single point, 6 runs (77 to 82 atoms): 16 to 33 s each on 16 vCPUs (Intel Xeon)."]}